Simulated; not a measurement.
{"formula": "Sc3Pt4Sn4", "space_group": "Immm", "property": "orbital make-up of the electronic states", "method": {"name": "r²SCAN, with Löwdin's projections of the states", "program": "our DFT code", "known_error": "In our tests on 61 crystals, our DFT code and VASP agreed within 0.05 eV on a centre and 1 point on a share nine times in ten, but another choice of orbitals often changes a share by 10 to 60% of itself, and typically moves a centre by 0.1 eV, or by 0.3 for an early metal's d and 0.7 for a metal's p."}, "notes": ["Our DFT code projects the states on free atoms' orbitals, made orthogonal by Löwdin's method, and our own script averages over energy, so counts and shares are approximate.", "A shell's centre is the mean energy of the middle 80% of its filled states, over all its element's atoms, and its marks are the means around their 10% and 90% points. Its count includes its share of the bonds, so a formally empty shell has one too.", "Energies are from the Fermi level, and states are counted down to −12 eV, or −17 for Sc 3d, Sn 5s and Sn 5p. A shell may have gaps between its marks, so its centre is a mean and needn't be a level. Weight in a distant band can pull a mark far out, and the centre too.", "Densities of states are of both spins, and are converged to about 5%, except beside narrow peaks and in dips. Those at the Fermi level are averaged over about 0.1 eV, so beside a steep edge they take in its tail.", "The rest of the states lies in shells that aren't named, such as most elements' outer s, or in no orbital, as between the atoms. Most metals' empty p shells aren't projected on, so their neighbours' counts and shares take in part of that weight.", "The d shell of Sc is wide enough to take in part of the neighbours' states, so its weight in the filled states and at the Fermi level can be too high.", "These states are calculated without spin–orbit coupling, which would split Pt 5d and Sn 5p."], "values": {"filled_shells": {"Sc 3d": {"electrons_per_atom": 1.8, "centre_eV": -1.96, "lower_mark_eV": -6.0, "upper_mark_eV": -0.3}, "Pt 5d": {"electrons_per_atom": 9.1, "centre_eV": -3.7, "lower_mark_eV": -5.4, "upper_mark_eV": -1.9}, "Sn 5s": {"electrons_per_atom": 1.4, "centre_eV": -8.29, "lower_mark_eV": -10.0, "upper_mark_eV": -3.1}, "Sn 5p": {"electrons_per_atom": 3.0, "centre_eV": -3.48, "lower_mark_eV": -6.4, "upper_mark_eV": -0.7}}, "states_at_the_fermi_level_per_eV_per_atom": 0.41, "mean_states_per_eV_per_atom_in_ranges_from_the_fermi_level": {"−1.5 to 0 eV": 0.52, "−0.3 to 0 eV": 0.42, "0 to 0.3 eV": 0.53, "0 to 1.5 eV": 0.55}, "shares_at_the_fermi_level_percent": {"Sc 3d": 47, "Sn 5p": 25, "Pt 5d": 20, "Sn 5s": 1, "the rest": 6}, "states_at_the_fermi_level_per_eV_per_atom_of_its_element": {"Sc 3d": 0.71, "Pt 5d": 0.23, "Sn 5s": 0.016, "Sn 5p": 0.28}}, "structure": {"cell": {"a": 4.243, "b": 7.34, "c": 14.224}, "sites": [["Sc", "2a", 0, 0, 0], ["Sc", "4j", 0.5, 0, 0.3702], ["Pt", "8l", 0, 0.2924, 0.3231], ["Sn", "4h", 0, 0.1953, 0.5], ["Sn", "4i", 0, 0, 0.2129]], "relaxed_in": "r²SCAN", "starting_structure": "a guess, made by putting other elements into a known structure and scaling its cell"}, "ground_state": {"method": "r²SCAN", "program": "our DFT code", "energy_above_hull_meV_per_atom": 223, "magnetic_order": "none"}, "notes_on_the_results": {"notes": ["Within 1.5 eV of the Fermi level the density of states, per eV and atom and averaged over about 0.1 eV, is highest (1.00) at +1.25 eV. Within 1.5 eV of the Fermi level it is lowest (0.29) at +0.45 eV."]}, "run_times": {"this_property": ["Our DFT code, r²SCAN single point with density of states (11 atoms, 9×9×9 k-mesh, 16×16×16 k-mesh for the density of states): 70 s on 16 vCPUs (AMD EPYC)."]}}